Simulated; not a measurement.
{"material": "R-3m PtCoO₂(01-12) on P2₁/c HfO₂(11-1)", "family": "metals on semiconductors and insulators", "design": {"substrate": "HfO2", "film": "PtCoO2", "fit": 1}, "method": "One abrupt interface between two stoichiometric slabs in vacuum, at 0 K, with the film strained to the substrate. Indices are on the axes of each space group's standard setting. Each crystal was relaxed beforehand in r²SCAN+rVV10 in VASP. The learned potential PET-MAD ranked its faces and endings, and with D3 chose the arrangement, and but for magnetic metals and some other magnets set the film's thinning and inner displacements and each slab's far face, which DFT holds as they are. r²SCAN+rVV10 in our DFT code (PAW, 480 eV, dipole correction) relaxed up to 6 Å on each side of the interface, and the same atoms of each slab alone, for up to three pairs of endings. The values are those of the pair with the highest work of separation less the cost of its two cuts, which is the potential's less what the bare slabs gain in DFT. Band edges are those of the unstrained bulk crystals in HSE06, plus any spin–orbit shift from r²SCAN in VASP, lined up by the atoms' potentials in each slab's middle, and followed to the interface along any field there.", "check_against_measurements": {"summary": "The barriers were compared with published measurements on 249 pairs, whatever face was measured and with a pair's two barriers related by its measured gap, and were 0.45 eV off for electrons and 0.53 for holes (root mean square), with the largest misses on wide gaps. Their differences between two substrates under one metal beat predicting none, though for electrons only narrowly without the gaps of over 5 eV, but those between two metals on one substrate didn't: they were 0.44 eV off against 0.38, though 70% of those measured at 0.2 eV or more had the right sign. The works were compared with those of 62 pairs, mostly from liquid drops on ceramics or glass and then raised by 28% (the median by which the solid metals' calculated surface energies exceed their liquids' measured surface tensions), and were 0.76 J/m² too high on average, most of all on nitrides, SiC and diamond, and their differences were worse than predicting none (1.04 against 0.54 J/m²). The dipole is unchecked. Where two metals' barriers were calculated to differ by 0.65 eV or more, the measured difference was typically a third of that, so a ranking of metals is the calculation's, and may not hold in real contacts. The 25 electron barriers that were calculated at 0.6 eV or less, with 1.5 eV or more for holes, were 0.5 eV too low on average. About a fifth of the library was added after this comparison: most of its magnets, ordered alloys and semimetals, every crystal of over 24 atoms, and those with Pr, Nd or a noble gas. Eleven electron barriers with those metals, seven of them Cr's, were then 0.77 eV off, or 0.43 without Cr on BN, which was 2.2 eV too low. Three more were stopped unfinished.", "properties": {"electron barrier": {"bar": "missed, with an error in a change of substrate of 0.63 eV, against a bar of 0.40 and 1.31 for predicting no change", "least_change_taken_as_resolved": "0.65 eV"}, "hole barrier": {"bar": "missed, with an error in a change of substrate of 0.80 eV, against a bar of 0.40 and 1.71 for predicting no change", "least_change_taken_as_resolved": "0.8 eV"}}, "failed": {"a barrier's change between two metals on one substrate": "an error of 0.44 eV, against a bar of 0.40 and 0.38 for predicting no change", "work of separation": "an error in a change of 1.04 J/m², against a bar of 0.45 and 0.54 for predicting no change"}}, "warnings": ["Nothing tests how far the two crystals would react in time, or whether this interface could be grown. Other faces, endings or oxygen contents can give very different values."], "caution": "Some of these results are doubtful; see the notes after them.", "substrate": {"formula": "HfO2", "space_group": "P2_1/c", "lattice_lengths_A": [5.093, 5.17, 5.267], "face": "(11-1)", "cells_in_the_ending": 1, "outer_planes_before_relaxing": "O, O₂ at 0.5 Å, Hf₂O at 1.0 Å, Hf₂O at 1.4 Å", "on_the_relaxed_bare_face": "each element's outermost atom lies at a depth of 0.0 Å for O and 0.9 Å for Hf", "hse06_gap_eV": 5.67, "r2scan_rvv10_gap_without_spin_orbit_coupling_eV": 4.57, "spin_orbit_coupling_included": true, "bare_ionisation_energy_eV": 7.94, "bare_electron_affinity_eV": 2.28}, "film": {"formula": "PtCoO2", "space_group": "R-3m", "lattice_lengths_A": [2.815, 2.815, 17.819], "face": "(01-12)", "cells_in_the_ending": 1, "outer_planes_before_relaxing": "O, PtCo at 0.5 Å, O at 1.1 Å, O at 2.4 Å", "on_the_relaxed_bare_face": "each element's outermost atom lies at a depth of 0.0 Å for O, 0.5 Å for Co and 0.6 Å for Pt", "note": "The lattice lengths are the unstrained crystal's, and the bare levels the strained film's.", "bare_work_function_eV": 5.06}, "fit": "5 cells of PtCoO₂(01-12) on 2 of HfO₂(11-1), with [20-2-1] along [101], in 87.2 Å² and 244 atoms; the film is strained by +3.2% and −2.5% in the plane and +0.2% along its normal", "values": {"electron_barrier_eV": 2.61, "hole_barrier_eV": 3.05, "work_of_separation_J_per_m2": 1.72, "shortest_distance_across_A": 1.87, "interface_dipole_eV": 0.17}, "standard_errors": {}, "definitions": {"electron_barrier_eV": "The substrate's conduction edge less the Fermi level.", "hole_barrier_eV": "The Fermi level less the substrate's valence edge.", "work_of_separation_J_per_m2": "The energy to part the interface into two relaxed slabs, with the film still strained.", "shortest_distance_across_A": "The shortest distance between an atom of the substrate and one of the film.", "interface_dipole_eV": "How far joining raises the film's levels against the substrate's, from where a common vacuum level puts them."}, "search": ["the learned potential PET-MAD, with D3's dispersion, relaxed 32 placings, and has a work of separation of 1.75 J/m² for this one", "HfO₂ ends, before relaxing and in one cell of its face, in O, O₂ at 0.5 Å, Hf₂O at 1.0 Å, Hf₂O at 1.4 Å", "PtCoO₂ ends, before relaxing and in one cell of its face, in O, PtCo at 0.5 Å, O at 1.1 Å, O at 2.4 Å"], "other_endings": [], "bonding": "shortest distance across 1.87 Å (Co–O, the film's atom first); contacts within 1.17 times their covalent radii and 0.7 Å of both atoms' shortest: Co–O 4.6 per nm² at 1.87–2.03 Å, O–Hf 5.7 per nm² at 2.12–2.70 Å, Pt–O 1.1 per nm² at 2.28 Å, Pt–Hf 2.3 per nm² at 3.07–3.29 Å", "structure": {"cell_A": [[6.701, 0.0, 0.0], [-0.268, 13.012, 0.0], [0.0, 0.0, 43.2]], "symbols": "O O O Hf O Hf Hf O Hf O O O O O O Hf O Hf Hf O Hf O O O O O O Hf O Hf Hf O Hf O O O O O O Hf O Hf Hf O Hf O O O O O O Hf O Hf Hf O Hf O O O O O O Hf O Hf Hf O Hf O O O O O O Hf O Hf Hf O Hf O O O O O O Hf O Hf Hf O Hf O O O O O O Hf O Hf Hf O Hf O O O O O O Hf O Hf Hf O Hf O O O O O O Hf O Hf Hf O Hf O O O O O O Hf O Hf Hf O Hf O O O O Co Pt O O Co Pt O O Co Pt O O Co Pt O O Co Pt O O Co Pt O O Co Pt O O Co Pt O O Co Pt O O Co Pt O O Co Pt O O Co Pt O O Co Pt O O Co Pt O O Co Pt O O Co Pt O O Co Pt O O Co Pt O O Co Pt O O Co Pt O O Co Pt O O Co Pt O O Co Pt O O Co Pt O O Co Pt O", "substrate_atoms": 144, "positions_from_the_learned_potential_A": [[4.36, 2.14, 6.73], [1.39, 1.3, 7.17], [6.09, 4.48, 7.27], [6.1, 2.25, 7.62], [5.95, 0.16, 7.68], [4.46, 5.87, 7.9], [1.16, 5.16, 8.18], [3.08, 4.29, 7.84], [2.99, 2.24, 8.16], [3.2, 0.11, 8.68], [1.01, 3.19, 8.89], [4.91, 2.4, 9.22], [4.22, 6.13, 9.86], [1.46, 5.44, 10.24], [2.74, 2.02, 10.46], [6.17, 6.36, 10.78], [5.99, 4.32, 10.94], [1.23, 3.39, 11.02], [4.69, 2.76, 11.21], [6.63, 1.84, 11.32], [2.94, 6.34, 11.49], [3.19, 4.17, 11.79], [4.45, 0.74, 12.0], [4.88, 6.46, 12.37], [1.02, 3.81, 13.04], [4.93, 3.02, 13.41], [2.71, 6.12, 13.61], [2.96, 3.93, 13.92], [2.76, 1.91, 14.06], [4.7, 1.02, 14.18], [1.47, 0.35, 14.36], [-0.08, 5.97, 14.48], [6.43, 3.94, 14.62], [-0.03, 1.76, 14.93], [4.45, 4.85, 15.13], [1.66, 4.06, 15.5], [4.5, 1.42, 16.17], [1.71, 0.63, 16.54], [6.19, 3.72, 16.75], [6.44, 1.54, 17.06], [2.76, 6.02, 17.2], [4.7, 5.13, 17.32], [1.47, 4.46, 17.49], [3.4, 3.57, 17.61], [3.21, 1.55, 17.75], [-0.03, 5.87, 18.06], [1.23, 2.46, 18.27], [5.15, 1.66, 18.64], [4.5, 5.53, 19.31], [1.7, 4.71, 19.68], [2.98, 1.31, 19.88], [6.43, 5.65, 20.19], [6.26, 3.64, 20.46], [1.49, 2.71, 20.44], [4.96, 2.04, 20.62], [0.17, 1.15, 20.66], [3.18, 5.67, 20.85], [3.48, 3.45, 21.19], [4.71, 0.07, 21.46], [5.1, 5.95, 21.73], [1.36, 2.85, 22.46], [5.23, 2.24, 22.85], [2.97, 5.36, 22.89], [3.23, 3.2, 23.34], [3.12, 1.21, 23.86], [5.02, 0.34, 23.7], [4.94, 6.08, 23.7], [0.15, 5.18, 23.57], [0.05, 3.24, 23.98], [0.38, 1.12, 24.54], [4.72, 4.17, 24.47], [1.97, 3.66, 24.81], [0.87, 8.64, 6.73], [4.61, 7.81, 7.17], [2.6, 10.99, 7.27], [2.61, 8.76, 7.62], [2.46, 6.66, 7.68], [0.97, 12.38, 7.9], [4.37, 11.67, 8.18], [6.29, 10.79, 7.84], [6.2, 8.75, 8.16], [6.42, 6.61, 8.68], [4.22, 9.7, 8.89], [1.43, 8.91, 9.22], [0.74, 12.64, 9.86], [4.67, 11.94, 10.24], [5.95, 8.53, 10.46], [2.68, 12.87, 10.78], [2.51, 10.83, 10.94], [4.45, 9.9, 11.02], [1.2, 9.27, 11.21], [3.14, 8.35, 11.32], [6.16, 12.84, 11.49], [6.41, 10.67, 11.79], [0.97, 7.25, 12.0], [1.39, 12.96, 12.37], [4.24, 10.32, 13.04], [1.45, 9.53, 13.41], [5.93, 12.62, 13.61], [6.17, 10.44, 13.92], [5.98, 8.41, 14.06], [1.21, 7.53, 14.18], [4.68, 6.86, 14.36], [3.14, 12.47, 14.48], [2.94, 10.45, 14.62], [3.19, 8.26, 14.93], [0.97, 11.36, 15.13], [4.88, 10.57, 15.5], [1.02, 7.92, 16.17], [4.93, 7.13, 16.54], [2.71, 10.23, 16.75], [2.96, 8.04, 17.06], [5.98, 12.52, 17.2], [1.21, 11.63, 17.32], [4.68, 10.96, 17.49], [-0.08, 10.08, 17.61], [6.43, 8.05, 17.75], [3.19, 12.37, 18.06], [4.45, 8.96, 18.27], [1.66, 8.17, 18.64], [1.02, 12.03, 19.31], [4.93, 11.23, 19.72], [6.2, 7.85, 19.89], [2.95, 12.16, 20.21], [2.75, 10.15, 20.46], [4.69, 9.23, 20.49], [1.46, 8.55, 20.66], [3.37, 7.69, 20.67], [6.41, 12.16, 20.92], [-0.03, 9.96, 21.32], [1.22, 6.57, 21.42], [1.63, 12.43, 21.8], [4.48, 9.45, 22.51], [1.76, 8.67, 22.94], [6.17, 11.97, 23.08], [6.39, 9.63, 23.45], [6.32, 7.63, 23.78], [1.53, 6.67, 23.68], [1.47, 12.66, 23.78], [3.42, 11.78, 23.72], [3.16, 9.79, 24.07], [3.39, 7.09, 24.64], [1.2, 10.69, 24.42], [5.0, 9.63, 24.96], [1.07, 9.35, 36.47], [0.79, 11.11, 35.95], [2.75, 8.55, 35.89], [5.79, 10.32, 35.46], [1.18, 10.91, 34.15], [6.25, 10.09, 33.64], [2.91, 10.09, 33.6], [5.92, 11.87, 33.09], [0.03, 9.86, 31.82], [6.39, 11.64, 31.29], [1.76, 9.04, 31.29], [4.77, 10.82, 30.79], [0.19, 11.41, 29.52], [5.26, 10.58, 29.01], [1.93, 10.57, 29.04], [3.64, 9.75, 28.47], [5.78, 10.35, 27.26], [4.19, 9.58, 26.68], [0.82, 9.56, 26.76], [2.53, 8.86, 26.05], [6.49, 6.75, 36.47], [6.2, 8.5, 35.95], [1.46, 5.95, 35.89], [4.51, 7.72, 35.46], [-0.1, 8.31, 34.15], [4.97, 7.49, 33.64], [1.62, 7.49, 33.6], [4.63, 9.27, 33.09], [5.45, 7.25, 31.82], [5.11, 9.04, 31.29], [0.47, 6.44, 31.29], [3.48, 8.22, 30.75], [5.61, 8.78, 29.51], [3.98, 7.96, 28.94], [0.64, 7.97, 28.97], [2.36, 7.16, 28.34], [4.51, 7.75, 27.14], [2.86, 7.02, 26.49], [6.23, 6.93, 26.62], [1.24, 6.2, 25.87], [5.2, 4.15, 36.47], [4.92, 5.9, 35.95], [0.18, 3.34, 35.89], [3.22, 5.12, 35.46], [5.31, 5.7, 34.15], [3.68, 4.89, 33.64], [0.33, 4.89, 33.6], [3.35, 6.67, 33.09], [4.16, 4.65, 31.82], [3.82, 6.44, 31.29], [5.88, 3.83, 31.29], [2.19, 5.62, 30.73], [4.3, 6.18, 29.48], [2.67, 5.38, 28.9], [6.03, 5.37, 28.93], [1.05, 4.57, 28.34], [3.14, 5.17, 27.06], [1.52, 4.29, 26.51], [4.87, 4.31, 26.66], [6.56, 3.45, 26.08], [3.91, 1.54, 36.47], [3.63, 3.3, 35.95], [5.59, 0.74, 35.89], [1.93, 2.51, 35.46], [4.02, 3.1, 34.15], [2.4, 2.29, 33.64], [5.75, 2.28, 33.6], [2.06, 4.07, 33.09], [2.87, 2.05, 31.82], [2.53, 3.83, 31.29], [4.6, 1.23, 31.29], [0.9, 3.02, 30.74], [3.0, 3.6, 29.47], [1.36, 2.78, 28.91], [4.72, 2.77, 28.94], [6.44, 1.94, 28.35], [1.8, 2.49, 27.12], [0.14, 1.62, 26.5], [3.51, 1.62, 26.67], [5.15, 0.77, 25.96], [2.36, 11.95, 36.47], [2.34, 0.7, 35.95], [4.03, 11.15, 35.89], [0.38, 12.92, 35.46], [2.74, 0.5, 34.15], [0.84, 12.7, 33.64], [4.19, 12.69, 33.6], [0.77, 1.46, 33.09], [1.32, 12.46, 31.82], [1.25, 1.23, 31.29], [3.04, 11.64, 31.29], [6.32, 0.42, 30.76], [1.72, 1.0, 29.49], [0.1, 0.18, 28.95], [3.46, 0.19, 29.02], [4.91, 12.37, 28.49], [0.27, 12.92, 27.13], [5.32, 12.08, 26.68], [2.04, 12.14, 26.77], [3.72, 11.31, 26.25]], "relaxed_positions_A": [[4.36, 2.14, 6.73], [1.39, 1.3, 7.17], [6.09, 4.48, 7.27], [6.1, 2.25, 7.62], [5.95, 0.16, 7.68], [4.46, 5.87, 7.9], [1.16, 5.16, 8.18], [3.08, 4.29, 7.84], [2.99, 2.24, 8.16], [3.2, 0.11, 8.68], [1.01, 3.19, 8.89], [4.91, 2.4, 9.22], [4.22, 6.13, 9.86], [1.46, 5.44, 10.24], [2.74, 2.02, 10.46], [6.17, 6.36, 10.78], [5.99, 4.32, 10.94], [1.23, 3.39, 11.02], [4.69, 2.76, 11.21], [6.63, 1.84, 11.32], [2.94, 6.34, 11.49], [3.19, 4.17, 11.79], [4.45, 0.74, 12.0], [4.88, 6.46, 12.37], [1.02, 3.81, 13.04], [4.93, 3.02, 13.41], [2.71, 6.12, 13.61], [2.96, 3.93, 13.92], [2.76, 1.91, 14.06], [4.7, 1.02, 14.18], [1.47, 0.35, 14.36], [-0.08, 5.97, 14.48], [6.43, 3.94, 14.62], [-0.03, 1.76, 14.93], [4.45, 4.85, 15.13], [1.66, 4.06, 15.5], [4.5, 1.42, 16.17], [1.71, 0.63, 16.54], [6.19, 3.72, 16.75], [6.44, 1.54, 17.06], [2.76, 6.02, 17.2], [4.7, 5.13, 17.32], [1.47, 4.46, 17.49], [3.4, 3.57, 17.61], [3.21, 1.55, 17.75], [-0.03, 5.87, 18.06], [1.23, 2.46, 18.27], [5.15, 1.66, 18.64], [4.5, 5.53, 19.31], [1.7, 4.72, 19.67], [2.98, 1.31, 19.88], [6.43, 5.65, 20.2], [6.25, 3.64, 20.44], [1.49, 2.71, 20.45], [4.96, 2.04, 20.63], [0.17, 1.16, 20.67], [3.18, 5.68, 20.84], [3.48, 3.45, 21.19], [4.71, 0.07, 21.44], [5.1, 5.94, 21.73], [1.35, 2.89, 22.45], [5.25, 2.24, 22.84], [2.97, 5.38, 22.88], [3.24, 3.22, 23.33], [3.12, 1.23, 23.81], [5.02, 0.35, 23.72], [4.95, 6.08, 23.71], [0.15, 5.19, 23.56], [0.05, 3.25, 23.98], [0.38, 1.14, 24.56], [4.73, 4.16, 24.43], [1.97, 3.68, 24.8], [0.87, 8.64, 6.73], [4.61, 7.81, 7.17], [2.6, 10.99, 7.27], [2.61, 8.76, 7.62], [2.46, 6.66, 7.68], [0.97, 12.38, 7.9], [4.37, 11.67, 8.18], [6.29, 10.79, 7.84], [6.2, 8.75, 8.16], [6.42, 6.61, 8.68], [4.22, 9.7, 8.89], [1.43, 8.91, 9.22], [0.74, 12.64, 9.86], [4.67, 11.94, 10.24], [5.95, 8.53, 10.46], [2.68, 12.87, 10.78], [2.51, 10.83, 10.94], [4.45, 9.9, 11.02], [1.2, 9.27, 11.21], [3.14, 8.35, 11.32], [6.16, 12.84, 11.49], [6.41, 10.67, 11.79], [0.97, 7.25, 12.0], [1.39, 12.96, 12.37], [4.24, 10.32, 13.04], [1.45, 9.53, 13.41], [5.93, 12.62, 13.61], [6.17, 10.44, 13.92], [5.98, 8.41, 14.06], [1.21, 7.53, 14.18], [4.68, 6.86, 14.36], [3.14, 12.47, 14.48], [2.94, 10.45, 14.62], [3.19, 8.26, 14.93], [0.97, 11.36, 15.13], [4.88, 10.57, 15.5], [1.02, 7.92, 16.17], [4.93, 7.13, 16.54], [2.71, 10.23, 16.75], [2.96, 8.04, 17.06], [5.98, 12.52, 17.2], [1.21, 11.63, 17.32], [4.68, 10.96, 17.49], [-0.08, 10.08, 17.61], [6.43, 8.05, 17.75], [3.19, 12.37, 18.06], [4.45, 8.96, 18.27], [1.66, 8.17, 18.64], [1.02, 12.03, 19.31], [4.93, 11.23, 19.71], [6.2, 7.86, 19.89], [2.95, 12.16, 20.22], [2.75, 10.15, 20.44], [4.69, 9.24, 20.49], [1.46, 8.56, 20.66], [3.38, 7.69, 20.68], [6.41, 12.17, 20.93], [-0.02, 9.96, 21.33], [1.22, 6.57, 21.4], [1.64, 12.43, 21.79], [4.48, 9.49, 22.5], [1.78, 8.65, 22.93], [6.17, 12.01, 23.08], [6.39, 9.63, 23.46], [6.32, 7.63, 23.74], [1.53, 6.67, 23.69], [1.47, 12.67, 23.78], [3.42, 11.8, 23.7], [3.16, 9.81, 24.06], [3.39, 7.06, 24.65], [1.21, 10.7, 24.35], [4.99, 9.62, 24.95], [1.09, 9.34, 36.49], [0.81, 11.09, 35.96], [2.77, 8.53, 35.91], [5.82, 10.3, 35.48], [1.2, 10.89, 34.16], [6.28, 10.08, 33.65], [2.93, 10.08, 33.61], [5.94, 11.86, 33.11], [0.05, 9.84, 31.83], [6.41, 11.63, 31.31], [1.78, 9.02, 31.31], [4.78, 10.81, 30.8], [0.2, 11.4, 29.52], [5.26, 10.57, 29.01], [1.93, 10.57, 29.05], [3.64, 9.74, 28.47], [5.77, 10.35, 27.26], [4.18, 9.58, 26.67], [0.81, 9.57, 26.77], [2.52, 8.86, 26.03], [6.51, 6.73, 36.49], [6.22, 8.49, 35.96], [1.48, 5.93, 35.91], [4.53, 7.7, 35.48], [-0.08, 8.29, 34.16], [4.99, 7.48, 33.65], [1.64, 7.47, 33.61], [4.65, 9.26, 33.11], [5.47, 7.24, 31.83], [5.13, 9.02, 31.31], [0.49, 6.42, 31.31], [3.5, 8.2, 30.77], [5.62, 8.78, 29.52], [3.98, 7.96, 28.95], [0.64, 7.96, 28.98], [2.36, 7.16, 28.36], [4.5, 7.76, 27.15], [2.86, 7.03, 26.49], [6.23, 6.94, 26.62], [1.24, 6.19, 25.86], [5.22, 4.13, 36.49], [4.94, 5.89, 35.96], [0.2, 3.33, 35.91], [3.24, 5.1, 35.48], [5.33, 5.69, 34.16], [3.7, 4.87, 33.65], [0.36, 4.87, 33.61], [3.37, 6.65, 33.11], [4.18, 4.64, 31.83], [3.84, 6.42, 31.31], [5.91, 3.82, 31.31], [2.21, 5.6, 30.75], [4.31, 6.18, 29.49], [2.68, 5.38, 28.9], [6.04, 5.36, 28.95], [1.05, 4.57, 28.35], [3.15, 5.18, 27.07], [1.53, 4.29, 26.51], [4.89, 4.33, 26.69], [6.56, 3.46, 26.09], [3.93, 1.53, 36.49], [3.65, 3.28, 35.96], [5.61, 0.73, 35.91], [1.96, 2.5, 35.48], [4.05, 3.09, 34.16], [2.42, 2.27, 33.65], [5.77, 2.27, 33.61], [2.08, 4.05, 33.11], [2.9, 2.03, 31.83], [2.55, 3.82, 31.31], [4.62, 1.22, 31.31], [0.92, 3.01, 30.76], [3.01, 3.59, 29.48], [1.37, 2.78, 28.92], [4.73, 2.77, 28.95], [6.44, 1.94, 28.37], [1.79, 2.49, 27.13], [0.14, 1.63, 26.52], [3.49, 1.61, 26.68], [5.14, 0.76, 25.96], [2.38, 11.94, 36.49], [2.36, 0.68, 35.96], [4.06, 11.14, 35.91], [0.4, 12.91, 35.48], [2.76, 0.48, 34.16], [0.86, 12.68, 33.65], [4.22, 12.68, 33.61], [0.79, 1.45, 33.11], [1.34, 12.44, 31.83], [1.27, 1.22, 31.31], [3.06, 11.63, 31.31], [6.34, 0.4, 30.77], [1.73, 1.0, 29.5], [0.1, 0.17, 28.95], [3.47, 0.18, 29.02], [4.91, 12.37, 28.49], [0.25, 12.92, 27.13], [5.31, 12.08, 26.67], [2.02, 12.13, 26.75], [3.72, 11.31, 26.23]], "largest_force_eV_per_A": 0.019}, "notes_on_the_results": {"known_limit": "Against measurements of liquid metals on crystals with a gap, this method's works of separation did worse than predicting no change. They are those of ideal, clean faces, and can be many times the measured ones, above all on diamond, SiC and nitrides. "}, "run_times": ["structure search with the learned potential PET-MAD and D3 (244 atoms): 590 s on 16 vCPUs (AMD EPYC).", "r²SCAN+rVV10 potentials and edges of a bulk crystal in our DFT code (12 atoms): 13 s on 16 vCPUs (AMD EPYC).", "HSE06 band edges of a bulk crystal in our DFT code (12 atoms): 9 s on 16 vCPUs (AMD EPYC).", "r²SCAN+rVV10 relaxation of a slab in our DFT code, 3 runs (100 to 244 atoms): 108 to 2,469 s each on 16 vCPUs (AMD EPYC).", "r²SCAN+rVV10 single point of a slab in our DFT code (244 atoms): 596 s on 60 vCPUs (AMD EPYC).", "r²SCAN+rVV10 single point of a slab in our DFT code, 2 runs (100 to 144 atoms): 246 to 509 s each on 16 vCPUs (AMD EPYC)."]}